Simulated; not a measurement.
{"material": "P6₃/mmc RhTe(10-11) on Pnma SnS(100)", "family": "metals on semiconductors and insulators", "design": {"substrate": "SnS", "film": "RhTe", "fit": 1}, "method": "One abrupt interface between two stoichiometric slabs in vacuum, at 0 K, with the film strained to the substrate. Indices are on the axes of each space group's standard setting. Each crystal was relaxed beforehand in r²SCAN+rVV10 in VASP. The learned potential PET-MAD ranked its faces and endings, and with D3 chose the arrangement, and but for magnetic metals and some other magnets set the film's thinning and inner displacements and each slab's far face, which DFT holds as they are. r²SCAN+rVV10 in our DFT code (PAW, 480 eV, dipole correction) relaxed up to 6 Å on each side of the interface, and the same atoms of each slab alone, for up to three pairs of endings. The values are those of the pair with the highest work of separation less the cost of its two cuts, which is the potential's. That pair's bare film is then compared, by its shape, with a table, made once beforehand, of the substrates that this library's calculations relaxed for the same cut of its face. Here the most like of them lies clearly above the lowest in a cell that tiles this one, of those with no more paired anions. So the film is also started from that lowest slab, strained to fit, and relaxed and run in the same way as the search's. It ends 0.37 J/m² lower, so the work of separation, the film's bare levels and the dipole are that film's. Band edges are those of the unstrained bulk crystals in HSE06, plus any spin–orbit shift, lined up by the atoms' potentials in each slab's middle, and followed to the interface along any field there. The spin–orbit shifts of SnS are from r²SCAN in VASP.", "check_against_measurements": {"summary": "The barriers were compared with published measurements on 249 pairs, whatever face was measured and with a pair's two barriers related by its measured gap, and were 0.45 eV off for electrons and 0.53 for holes (root mean square), with the largest misses on wide gaps. Their differences between two substrates under one metal beat predicting none, though for electrons only narrowly without the gaps of over 5 eV, but those between two metals on one substrate didn't: they were 0.44 eV off against 0.38, though 70% of those measured at 0.2 eV or more had the right sign. The works were compared with those of 62 pairs, mostly from liquid drops on ceramics or glass and then raised by 28% (the median by which the solid metals' calculated surface energies exceed their liquids' measured surface tensions), and were 0.76 J/m² too high on average, most of all on nitrides, SiC and diamond, and their differences were worse than predicting none (1.04 against 0.54 J/m²). The dipole is unchecked. Where two metals' barriers were calculated to differ by 0.65 eV or more, the measured difference was typically a third of that, so a ranking of metals is the calculation's, and may not hold in real contacts. The 25 electron barriers that were calculated at 0.6 eV or less, with 1.5 eV or more for holes, were 0.5 eV too low on average. About a fifth of the library was added after this comparison: most of its magnets, ordered alloys and semimetals, every crystal of over 24 atoms, and those with Pr, Nd or a noble gas. Eleven electron barriers with those metals, seven of them Cr's, were then 0.77 eV off, or 0.43 without Cr on BN, which was 2.2 eV too low. Three more were stopped unfinished.", "properties": {"electron barrier": {"bar": "missed, with an error in a change of substrate of 0.63 eV, against a bar of 0.40 and 1.31 for predicting no change", "least_change_taken_as_resolved": "0.65 eV"}, "hole barrier": {"bar": "missed, with an error in a change of substrate of 0.80 eV, against a bar of 0.40 and 1.71 for predicting no change", "least_change_taken_as_resolved": "0.8 eV"}}, "failed": {"a barrier's change between two metals on one substrate": "an error of 0.44 eV, against a bar of 0.40 and 0.38 for predicting no change", "work of separation": "an error in a change of 1.04 J/m², against a bar of 0.45 and 0.54 for predicting no change"}}, "known_limit": "Against measurements of liquid metals on crystals with a gap, this method's works of separation did worse than predicting no change. They are those of ideal, clean faces, and can be many times the measured ones, above all on diamond, SiC and nitrides.", "warnings": ["Nothing tests how far the two crystals would react in time, or whether this interface could be grown. Other faces, endings or oxygen contents can give very different values."], "caution": "Some of these results are doubtful; see the notes after them.", "substrate": {"formula": "SnS", "space_group": "Pnma", "lattice_lengths_A": [11.164, 3.962, 4.426], "face": "(100)", "cells_in_the_ending": 1, "outer_planes_before_relaxing": "Sn, S at 0.3 Å, S at 2.6 Å, Sn at 2.9 Å", "on_the_relaxed_bare_face": "each element's outermost atom lies at a depth of 0.0 Å for Sn and 0.4 Å for S", "hse06_gap_eV": 1.13, "r2scan_rvv10_gap_without_spin_orbit_coupling_eV": 1.05, "spin_orbit_coupling_included": true, "bare_ionisation_energy_eV": 4.7, "bare_electron_affinity_eV": 3.57}, "film": {"formula": "RhTe", "space_group": "P6_3/mmc", "lattice_lengths_A": [4.006, 4.006, 5.693], "face": "(10-11)", "cells_in_the_ending": 1, "outer_planes_before_relaxing": "Rh, RhTe at 1.4 Å, Te at 1.7 Å, Rh at 3.0 Å", "on_the_relaxed_bare_face": "each element's outermost atom lies at a depth of 0.0 Å for Te and 0.7 Å for Rh", "note": "The lattice lengths are the unstrained crystal's, and the bare levels the strained film's.", "bare_work_function_eV": 4.71}, "fit": "2 cells of RhTe(10-11) on 3 of SnS(100), with [1-210] along [010], in 52.6 Å² and 80 atoms; the film is strained by −0.4% and −1.1% in the plane and +1.2% along its normal", "values": {"electron_barrier_eV": 0.45, "hole_barrier_eV": 0.68, "work_of_separation_J_per_m2": 0.59, "shortest_distance_across_A": 2.28, "interface_dipole_eV": 0.68}, "standard_errors": {}, "definitions": {"electron_barrier_eV": "The substrate's conduction edge less the Fermi level.", "hole_barrier_eV": "The Fermi level less the substrate's valence edge.", "work_of_separation_J_per_m2": "The energy to part the interface into two relaxed slabs, with the film still strained.", "shortest_distance_across_A": "The shortest distance between an atom of the substrate and one of the film.", "interface_dipole_eV": "How far joining raises the film's levels against the substrate's, from where a common vacuum level puts them."}, "search": ["the learned potential PET-MAD, with D3's dispersion, relaxed 32 placings of 2 pairs of endings, and has a work of separation of 1.30 J/m² for this one, against its own bare slabs", "SnS ends, before relaxing and in one cell of its face, in Sn, S at 0.3 Å, S at 2.6 Å, Sn at 2.9 Å", "RhTe ends, before relaxing and in one cell of its face, in Rh, RhTe at 1.4 Å, Te at 1.7 Å, Rh at 3.0 Å"], "other_endings": ["with RhTe ending in RhTe, Te at 0.5 Å, Rh at 1.7 Å, RhTe at 3.1 Å, the search's own cells rank 0.56 J/m² behind in the same DFT, and that pair was taken no further"], "bonding": "shortest distance across 2.28 Å (Rh–S, the film's atom first); contacts within 1.17 times their covalent radii and 0.7 Å of both atoms' shortest: Rh–S 3.8 per nm² at 2.28–2.33 Å, Rh–Sn 9.5 per nm² at 2.54–2.82 Å", "structure": {"cell_A": [[3.962, 0.0, 0.0], [0.0, 13.278, 0.0], [0.0, 0.0, 46.08]], "symbols": "Sn S S Sn Sn S S Sn Sn S S Sn Sn S S Sn Sn S S Sn Sn S S Sn Sn S S Sn Sn S S Sn Sn S S Sn Sn S S Sn Sn S S Sn Sn S S Sn Te Rh Te Rh Te Rh Te Rh Te Rh Te Rh Te Rh Te Rh Te Rh Te Rh Te Rh Te Rh Te Rh Te Rh Te Rh Te Rh", "substrate_atoms": 48, "positions_from_the_learned_potential_A": [[2.97, 3.97, 7.02], [0.99, 2.23, 7.38], [2.96, 4.43, 9.58], [0.98, 1.74, 9.93], [2.97, 2.77, 12.63], [0.99, 0.07, 12.97], [2.97, 2.28, 15.22], [0.99, 0.56, 15.56], [2.97, 3.87, 18.21], [0.99, 2.14, 18.55], [2.97, 4.36, 20.8], [0.99, 1.66, 21.14], [2.81, 2.82, 23.83], [1.1, 13.21, 24.15], [2.56, 2.4, 26.43], [1.53, 0.12, 26.65], [2.97, 8.39, 7.02], [0.99, 6.66, 7.38], [2.96, 8.86, 9.58], [0.98, 6.16, 9.93], [2.97, 7.2, 12.63], [0.99, 4.5, 12.97], [2.97, 6.71, 15.22], [0.99, 4.98, 15.56], [2.97, 8.3, 18.21], [0.99, 6.57, 18.55], [2.97, 8.78, 20.8], [0.99, 6.08, 21.14], [2.97, 7.25, 23.79], [0.86, 4.56, 24.24], [2.89, 7.21, 26.42], [1.04, 4.46, 26.84], [2.97, 12.82, 7.02], [0.99, 11.09, 7.38], [2.96, 0.01, 9.58], [0.98, 10.59, 9.93], [2.97, 11.62, 12.63], [0.99, 8.92, 12.97], [2.97, 11.13, 15.22], [0.99, 9.41, 15.56], [2.97, 12.72, 18.21], [0.99, 11.0, 18.55], [2.97, 13.21, 20.8], [0.99, 10.51, 21.14], [3.09, 11.44, 23.78], [0.98, 8.96, 24.17], [2.95, 10.85, 26.35], [0.83, 9.06, 26.97], [2.18, 9.77, 39.06], [0.2, 8.01, 38.52], [2.18, 6.31, 38.61], [0.2, 10.58, 37.33], [0.21, 8.27, 35.98], [2.19, 6.47, 35.88], [2.18, 11.25, 35.61], [2.19, 8.87, 34.31], [2.21, 6.46, 33.14], [2.22, 11.28, 32.79], [0.23, 9.52, 32.48], [0.29, 7.08, 31.4], [2.25, 11.28, 30.02], [0.31, 9.54, 29.72], [2.3, 7.66, 29.68], [3.55, 12.43, 27.96], [0.2, 3.13, 39.06], [2.18, 1.37, 38.52], [0.2, 12.95, 38.61], [2.18, 3.94, 37.33], [2.19, 1.63, 35.98], [0.21, 13.11, 35.88], [0.2, 4.61, 35.61], [0.21, 2.23, 34.31], [0.19, 13.1, 33.06], [0.18, 4.63, 32.88], [2.17, 2.83, 32.55], [2.11, 0.47, 31.3], [0.2, 4.66, 30.22], [2.18, 3.06, 29.81], [0.12, 1.16, 29.58], [3.02, 5.61, 28.04]], "relaxed_positions_A": [[2.97, 3.97, 7.02], [0.99, 2.23, 7.38], [2.96, 4.43, 9.58], [0.98, 1.74, 9.93], [2.97, 2.77, 12.63], [0.99, 0.07, 12.97], [2.97, 2.28, 15.22], [0.99, 0.56, 15.56], [2.97, 3.87, 18.21], [0.99, 2.14, 18.55], [2.97, 4.36, 20.8], [0.99, 1.66, 21.14], [2.81, 2.88, 23.79], [1.05, 13.19, 24.16], [2.57, 2.39, 26.38], [1.48, 0.16, 26.65], [2.97, 8.39, 7.02], [0.99, 6.66, 7.38], [2.96, 8.86, 9.58], [0.98, 6.16, 9.93], [2.97, 7.2, 12.63], [0.99, 4.5, 12.97], [2.97, 6.71, 15.22], [0.99, 4.98, 15.56], [2.97, 8.3, 18.21], [0.99, 6.57, 18.55], [2.97, 8.78, 20.8], [0.99, 6.08, 21.14], [2.94, 7.28, 23.8], [0.86, 4.61, 24.26], [2.86, 7.24, 26.44], [1.05, 4.46, 26.88], [2.97, 12.82, 7.02], [0.99, 11.09, 7.38], [2.96, 0.01, 9.58], [0.98, 10.59, 9.93], [2.97, 11.62, 12.63], [0.99, 8.92, 12.97], [2.97, 11.13, 15.22], [0.99, 9.41, 15.56], [2.97, 12.72, 18.21], [0.99, 11.0, 18.55], [2.97, 13.21, 20.8], [0.99, 10.51, 21.14], [3.06, 11.44, 23.78], [0.95, 8.98, 24.18], [2.88, 10.89, 26.36], [0.77, 9.1, 27.0], [2.21, 9.76, 39.07], [0.23, 8.0, 38.52], [2.21, 6.3, 38.61], [0.23, 10.57, 37.34], [0.24, 8.26, 35.98], [2.22, 6.47, 35.88], [2.21, 11.25, 35.61], [2.22, 8.86, 34.31], [2.24, 6.43, 33.17], [2.24, 11.27, 32.79], [0.26, 9.5, 32.53], [0.3, 7.07, 31.49], [2.29, 11.25, 30.01], [0.35, 9.49, 29.76], [2.35, 7.65, 29.71], [3.49, 12.47, 27.97], [0.23, 3.12, 39.07], [2.21, 1.36, 38.52], [0.23, 12.94, 38.61], [2.21, 3.93, 37.34], [2.22, 1.62, 35.98], [0.24, 13.1, 35.88], [0.23, 4.61, 35.61], [0.24, 2.22, 34.31], [0.22, 13.07, 33.08], [0.19, 4.62, 32.9], [2.2, 2.81, 32.57], [2.15, 0.44, 31.35], [0.23, 4.69, 30.2], [2.22, 3.05, 29.91], [0.16, 1.18, 29.6], [3.02, 5.63, 28.04]], "largest_force_eV_per_A": 0.02}, "notes_on_the_results": {"warnings": ["The crystals have begun to react or mix, and the values include that. These atoms have lost at least half of their shortest bonds to their own crystal, and are bonded to the other: 1 Rh of RhTe (from Te to S).", "Alone, the slab of RhTe has rearranged, moving an atom of Rh by 2.4 Å. Its bare levels are that slab's, and the work is measured against it.", "The joined cell is the search's own, and wasn't started again from the lower bare film, so it may not be the lowest. A lower one would have a higher work, and could have another line-up and dipole.", "The comparison with measurements had each search's own bare slabs and joined cell, so it doesn't test a work that is found this way.", "The comparison with measurements had no search of the whole zone, and took every spin–orbit shift from r²SCAN, so it doesn't test how the edges of SnS are found here."]}, "run_times": ["structure search with the learned potential PET-MAD and D3 (80 atoms): 172 s on 16 vCPUs (AMD EPYC).", "r²SCAN+rVV10 potentials and edges of a bulk crystal in our DFT code (8 atoms): 8 s on 16 vCPUs (Intel Xeon).", "HSE06 band edges of a bulk crystal in our DFT code (8 atoms): 20 s on 16 vCPUs (Intel Xeon).", "r²SCAN+rVV10 relaxation of a slab in our DFT code, 5 runs (32 to 80 atoms): 43 to 252 s each on 16 vCPUs (AMD EPYC, Intel Xeon).", "r²SCAN+rVV10 single point of a slab in our DFT code, 5 runs (32 to 80 atoms): 37 to 250 s each on 16 vCPUs (AMD EPYC, Intel Xeon).", "r²SCAN+rVV10 relaxation of the film that starts from the table's slab in our DFT code (32 atoms): 40 s on 16 vCPUs (Intel Xeon).", "r²SCAN+rVV10 single point of the film that starts from the table's slab in our DFT code (32 atoms): 192 s on 16 vCPUs (Intel Xeon).", "HSE06 band edges of SnS, at listed points and over the zone, in our DFT code (8 atoms): 13 s on 16 vCPUs (AMD EPYC)."]}